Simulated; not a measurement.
{"formula": "Fr2TlLuF6", "space_group": "Fm-3m", "property": "orbital make-up of the electronic states", "method": {"name": "r²SCAN, with Löwdin's projections of the states", "program": "our DFT code", "known_error": "In our tests on 61 crystals, our DFT code and VASP agreed within 0.05 eV on a centre and 1 point on a share nine times in ten, but another choice of orbitals often changes a share by 10 to 60% of itself, and typically moves a centre by 0.1 eV, or by 0.3 for an early metal's d and 0.7 for a metal's p."}, "notes": ["Our DFT code projects the states on free atoms' orbitals, made orthogonal by Löwdin's method, and our own script averages over energy, so counts and shares are approximate.", "A shell's centre is the mean energy of the middle 80% of its filled states, over all its element's atoms, and its marks are the means around their 10% and 90% points. Its count includes its share of the bonds, so a formally empty shell has one too.", "What a shell has below the lowest energy that is counted, as in the 2s bands of N, O and F, is left out, so its count can be short.", "Energies are from the valence-band top, and states are counted down to −12 eV, or −17 for Tl 6s. A shell may have gaps between its marks, so its centre is a mean and needn't be a level. Weight in a distant band can pull a mark far out, and the centre too.", "The shares of the highest filled and the lowest empty state are means over any states that are degenerate with them. Those within 0.3 eV can differ, since a flatter band nearby can outweigh that state.", "The d shell of Lu is wide enough to take in part of the neighbours' states, so its weight in the filled states can be too high.", "r²SCAN puts Lu's filled 4f levels too high, so their centre is too shallow, and their share of the highest filled states can be too high.", "These states are calculated without spin–orbit coupling, which would split Lu 4f and Tl 6p.", "The remaining notes are on the crystal's structure and ground state.", "Nearly all the compounds of Fr from which the hull is built are copies of like elements' compounds, so a missing competing phase is likelier than usual.", "Without spin–orbit coupling, the gap in r²SCAN of a halide of Tl or Pb is typically about 10% too narrow.", "With spin–orbit coupling a gap in r²SCAN is usually too narrow, so it needn't be nearer the real one than the gap without."], "caution": "Some of these results are doubtful; see the notes after them.", "values": {"filled_shells": {"Tl 6s": {"electrons_per_atom": 1.9, "centre_eV": -2.08, "lower_mark_eV": -4.9, "upper_mark_eV": -0.2}, "Tl 6p": {"electrons_per_atom": 0.5, "centre_eV": -3.92, "lower_mark_eV": -5.8, "upper_mark_eV": -2.4}, "Lu 5d": {"electrons_per_atom": 1.1, "centre_eV": -3.43, "lower_mark_eV": -5.3, "upper_mark_eV": -2.5}, "Lu 4f": {"electrons_per_atom": 14.0, "centre_eV": -1.2, "lower_mark_eV": -2.1, "upper_mark_eV": -1.0}, "F 2p": {"electrons_per_atom": 5.7, "centre_eV": -2.8, "lower_mark_eV": -3.9, "upper_mark_eV": -1.9}}, "shares_within_0.3_eV_of_the_valence_band_top_percent": {"Tl 6s": 41, "F 2p": 40, "Lu 4f": 13, "Lu 5d": 2, "the rest": 4}, "shares_within_0.3_eV_of_the_conduction_band_bottom_percent": {"Tl 6p": 50, "F 2p": 4, "Tl 6s": 2, "Lu 5d": 2, "the rest": 42}, "shares_of_the_highest_filled_state_percent": {"F 2p": 44, "Tl 6s": 41, "Lu 4f": 12, "the rest": 4}, "shares_of_the_lowest_empty_state_percent": {"Tl 6p": 49, "F 2p": 4, "Lu 5d": 3, "Tl 6s": 2, "the rest": 42}}, "structure": {"cell": {"a": 9.627}, "sites": [["Fr", "8c", 0.25, 0.25, 0.25], ["Tl", "4a", 0, 0, 0], ["Lu", "4b", 0.5, 0.5, 0.5], ["F", "24e", 0.2789, 0, 0]], "relaxed_in": "r²SCAN", "starting_structure": "a guess, made by putting other elements into another crystal's structure, with its cell estimated from like compounds, by learned potentials and a fit to DFT's volumes"}, "ground_state": {"method": "r²SCAN", "program": "our DFT code", "energy_above_hull_meV_per_atom": 0, "magnetic_order": "none"}, "notes_on_the_results": {"notes": ["The rest of the states lies in shells that aren't named, such as most elements' outer s, or in no orbital, as between the atoms. At the conduction-band bottom it is so large that the named shells are a poor description. Most metals' empty p shells aren't projected on, so their neighbours' counts and shares take in part of that weight."]}, "run_times": {"this_property": ["Our DFT code, r²SCAN single point with density of states (10 atoms, 5×5×5 k-mesh, 10×10×10 k-mesh for the density of states): 7 s on 16 vCPUs (AMD EPYC)."]}}